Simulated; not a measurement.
{"material": "C2/c Cu₆Sn₅(001) on Fd-3m Ca₂Ta₂O₇(110)", "family": "metals on semiconductors and insulators", "design": {"substrate": "Ca2Ta2O7", "film": "Cu6Sn5", "fit": 1}, "method": "One abrupt interface between two stoichiometric slabs in vacuum, at 0 K, with the film strained to the substrate. Indices are on the axes of each space group's standard setting. Each crystal was relaxed beforehand in r²SCAN+rVV10 in VASP. The learned potential PET-MAD ranked its faces and endings, and with D3 chose the arrangement, and but for magnetic metals and some other magnets set the film's thinning and inner displacements and each slab's far face, which DFT holds as they are. r²SCAN+rVV10 in our DFT code (PAW, 480 eV, dipole correction) relaxed up to 6 Å on each side of the interface, and the same atoms of each slab alone, for up to three pairs of endings. The values are those of the pair with the highest work of separation less the cost of its two cuts, which is the potential's less what the bare slabs gain in DFT. That pair's bare film is then compared, by its shape, with a table, made once beforehand, of the substrates that this library's calculations relaxed for the same cut of its face. Here the most like of them lies clearly above the lowest in a cell that tiles this one, of those with no more paired anions. So the film is also started from that lowest slab, strained to fit, and relaxed and run in the same way as the search's. It ends 0.12 J/m² lower, so the work of separation, the film's bare levels and the dipole are that film's. Band edges are those of the unstrained bulk crystals in HSE06, plus any spin–orbit shift, lined up by the atoms' potentials in each slab's middle, and followed to the interface along any field there. The spin–orbit shifts of Ca₂Ta₂O₇ are from r²SCAN in VASP.", "check_against_measurements": {"summary": "The barriers were compared with published measurements on 249 pairs, whatever face was measured and with a pair's two barriers related by its measured gap, and were 0.45 eV off for electrons and 0.53 for holes (root mean square), with the largest misses on wide gaps. Their differences between two substrates under one metal beat predicting none, though for electrons only narrowly without the gaps of over 5 eV, but those between two metals on one substrate didn't: they were 0.44 eV off against 0.38, though 70% of those measured at 0.2 eV or more had the right sign. The works were compared with those of 62 pairs, mostly from liquid drops on ceramics or glass and then raised by 28% (the median by which the solid metals' calculated surface energies exceed their liquids' measured surface tensions), and were 0.76 J/m² too high on average, most of all on nitrides, SiC and diamond, and their differences were worse than predicting none (1.04 against 0.54 J/m²). The dipole is unchecked. Where two metals' barriers were calculated to differ by 0.65 eV or more, the measured difference was typically a third of that, so a ranking of metals is the calculation's, and may not hold in real contacts. The 25 electron barriers that were calculated at 0.6 eV or less, with 1.5 eV or more for holes, were 0.5 eV too low on average. About a fifth of the library was added after this comparison: most of its magnets, ordered alloys and semimetals, every crystal of over 24 atoms, and those with Pr, Nd or a noble gas. Eleven electron barriers with those metals, seven of them Cr's, were then 0.77 eV off, or 0.43 without Cr on BN, which was 2.2 eV too low. Three more were stopped unfinished.", "properties": {"electron barrier": {"bar": "missed, with an error in a change of substrate of 0.63 eV, against a bar of 0.40 and 1.31 for predicting no change", "least_change_taken_as_resolved": "0.65 eV"}, "hole barrier": {"bar": "missed, with an error in a change of substrate of 0.80 eV, against a bar of 0.40 and 1.71 for predicting no change", "least_change_taken_as_resolved": "0.8 eV"}}, "failed": {"a barrier's change between two metals on one substrate": "an error of 0.44 eV, against a bar of 0.40 and 0.38 for predicting no change", "work of separation": "an error in a change of 1.04 J/m², against a bar of 0.45 and 0.54 for predicting no change"}}, "known_limit": "Against measurements of liquid metals on crystals with a gap, this method's works of separation did worse than predicting no change. They are those of ideal, clean faces, and can be many times the measured ones, above all on diamond, SiC and nitrides. Our DFT code often warns that a k-mesh, which is shifted off Γ, lacks the crystal's symmetry. For 107 bulk crystals with that warning, the HSE06 gaps were within 0.1 eV of VASP's. Its effect on the slabs is untested.", "warnings": ["Nothing tests how far the two crystals would react in time, or whether this interface could be grown. Other faces, endings or oxygen contents can give very different values."], "caution": "Some of these results are doubtful; see the notes after them.", "substrate": {"formula": "Ca2Ta2O7", "space_group": "Fd-3m", "lattice_lengths_A": [10.412, 10.412, 10.412], "face": "(110)", "cells_in_the_ending": 1, "outer_planes_before_relaxing": "O₂, CaTa at 0.4 Å, O₂ at 0.8 Å, Ca₂Ta₂O₆ at 2.3 Å (the cut goes through a plane of O₄, and leaves it partly filled, with O₂)", "on_the_relaxed_bare_face": "each element's outermost atom lies at a depth of 0.0 Å for O, 0.5 Å for Ca and 0.5 Å for Ta", "hse06_gap_eV": 3.71, "r2scan_rvv10_gap_without_spin_orbit_coupling_eV": 2.78, "spin_orbit_coupling_included": true, "bare_ionisation_energy_eV": 6.14, "bare_electron_affinity_eV": 2.43}, "film": {"formula": "Cu6Sn5", "space_group": "C2/c", "lattice_lengths_A": [10.944, 7.237, 9.824], "face": "(001)", "cells_in_the_ending": 1, "outer_planes_before_relaxing": "Cu, Sn at 0.3 Å, Cu at 0.9 Å, CuSn at 1.4 Å", "on_the_relaxed_bare_face": "each element's outermost atom lies at a depth of 0.0 Å for Sn and 1.0 Å for Cu", "note": "The lattice lengths are the unstrained crystal's, and the bare levels the strained film's.", "bare_work_function_eV": 4.57}, "fit": "2 cells of Cu₆Sn₅(001) on 1 of Ca₂Ta₂O₇(110), with [010] along [1-10], in 76.7 Å² and 176 atoms; the film is strained by +1.7% and −4.9% in the plane and +1.7% along its normal", "values": {"electron_barrier_eV": 1.23, "hole_barrier_eV": 2.48, "work_of_separation_J_per_m2": 0.57, "shortest_distance_across_A": 2.0, "interface_dipole_eV": 0.91}, "standard_errors": {}, "definitions": {"electron_barrier_eV": "The substrate's conduction edge less the Fermi level.", "hole_barrier_eV": "The Fermi level less the substrate's valence edge.", "work_of_separation_J_per_m2": "The energy to part the interface into two relaxed slabs, with the film still strained.", "shortest_distance_across_A": "The shortest distance between an atom of the substrate and one of the film.", "interface_dipole_eV": "How far joining raises the film's levels against the substrate's, from where a common vacuum level puts them."}, "search": ["the learned potential PET-MAD, with D3's dispersion, relaxed 48 placings of 3 pairs of endings, and has a work of separation of 0.76 J/m² for this one, against its own bare slabs", "Ca₂Ta₂O₇ ends, before relaxing and in one cell of its face, in O₂, CaTa at 0.4 Å, O₂ at 0.8 Å, Ca₂Ta₂O₆ at 2.3 Å (the cut goes through a plane of O₄, and leaves it partly filled, with O₂)", "Cu₆Sn₅ ends, before relaxing and in one cell of its face, in Cu, Sn at 0.3 Å, Cu at 0.9 Å, CuSn at 1.4 Å"], "other_endings": ["with Cu₆Sn₅ ending in Cu, CuSn at 0.9 Å, Sn at 1.3 Å, Cu at 2.1 Å, the search's own cells rank 0.07 J/m² behind in the same DFT, and that pair was taken no further", "with Cu₆Sn₅ ending in CuSn, Sn at 0.6 Å, Cu at 1.3 Å, Sn at 1.7 Å, the search's own cells rank 0.19 J/m² behind in the same DFT, and that pair was taken no further"], "bonding": "shortest distance across 2.00 Å (Cu–O, the film's atom first); contacts within 1.17 times their covalent radii and 0.7 Å of both atoms' shortest: Cu–O 2.6 per nm² at 2.00–2.04 Å, Sn–O 1.3 per nm² at 2.13 Å, Sn–Ta 2.6 per nm² at 3.10–3.61 Å, Cu–Ca 2.6 per nm² at 3.13–3.41 Å", "structure": {"cell_A": [[7.362, 0.0, 0.0], [0.0, 10.412, 0.0], [0.0, 0.0, 48.0]], "symbols": "O O Ca Ta O O Ca Ca Ta Ta O O O O O O O O O O Ca Ca Ta Ta O O O O Ca Ca Ta Ta O O O O O O O O O O Ca Ca Ta Ta O O O O Ca Ca Ta Ta O O O O O O O O O O Ca Ca Ta Ta O O O O Ca Ca Ta Ta O O O O O O O O O O Ca Ca Ta Ta O O O O Ca Ca Ta Ta O O O O O O O O Ca Ta O O Sn Cu Sn Cu Sn Cu Cu Sn Cu Sn Cu Sn Cu Sn Cu Sn Cu Cu Sn Cu Sn Cu Sn Cu Sn Cu Sn Cu Cu Sn Cu Sn Cu Sn Cu Sn Cu Sn Cu Cu Sn Cu Sn Cu Sn Cu Sn Cu Sn Cu Cu Sn Cu Sn Cu Sn Cu Sn Cu Sn Cu Cu Sn Cu Sn Cu", "substrate_atoms": 110, "positions_from_the_learned_potential_A": [[5.86, 2.85, 6.93], [1.5, 2.85, 6.92], [3.67, 3.96, 7.43], [7.36, 3.8, 7.42], [1.37, 5.4, 7.68], [6.0, 5.41, 7.68], [1.88, 1.3, 9.04], [5.48, 1.3, 9.05], [1.76, 6.42, 9.24], [5.6, 6.42, 9.24], [3.68, 2.78, 9.19], [7.36, 0.31, 9.38], [0.0, 7.27, 9.15], [3.68, 6.17, 8.84], [7.36, 3.28, 9.22], [3.68, 10.11, 9.18], [1.47, 5.22, 10.62], [2.26, 7.92, 10.39], [5.11, 7.92, 10.39], [5.89, 5.22, 10.62], [0.0, 9.18, 10.93], [3.68, 3.78, 11.15], [7.36, 3.82, 11.1], [3.68, 9.24, 10.8], [5.91, 2.67, 11.44], [5.1, 0.05, 11.46], [2.25, 0.04, 11.46], [1.45, 2.67, 11.44], [5.52, 6.51, 12.85], [1.84, 6.51, 12.85], [5.52, 1.3, 12.85], [1.84, 1.3, 12.85], [0.0, 7.81, 12.85], [3.68, 5.21, 12.85], [3.68, 2.01, 12.85], [0.0, 0.59, 12.85], [3.68, 8.4, 12.85], [0.0, 4.61, 12.85], [5.1, 0.0, 14.27], [5.94, 2.6, 14.27], [1.42, 2.6, 14.27], [2.26, 0.0, 14.27], [3.68, 3.9, 14.69], [0.0, 9.11, 14.69], [3.68, 9.11, 14.69], [0.0, 3.9, 14.69], [2.26, 7.81, 15.12], [1.42, 5.21, 15.12], [5.94, 5.21, 15.12], [5.1, 7.81, 15.12], [1.84, 1.3, 16.54], [5.52, 1.3, 16.54], [1.84, 6.51, 16.54], [5.52, 6.51, 16.54], [3.68, 2.6, 16.54], [0.0, 0.0, 16.54], [0.0, 7.21, 16.54], [3.68, 5.8, 16.54], [0.0, 3.2, 16.54], [3.68, 9.82, 16.54], [1.42, 5.21, 17.95], [2.26, 7.81, 17.95], [5.1, 7.81, 17.95], [5.94, 5.21, 17.95], [0.0, 9.11, 18.38], [3.68, 3.9, 18.38], [0.0, 3.9, 18.38], [3.68, 9.11, 18.38], [5.94, 2.6, 18.8], [5.1, 0.0, 18.8], [2.26, 0.0, 18.8], [1.42, 2.6, 18.8], [5.48, 6.63, 20.12], [1.89, 6.64, 20.14], [5.51, 1.26, 20.18], [1.85, 1.25, 20.18], [7.36, 7.86, 20.26], [3.68, 5.27, 20.18], [3.68, 2.05, 20.2], [7.36, 0.64, 20.21], [3.69, 8.47, 20.24], [7.35, 4.69, 20.22], [5.11, 0.04, 21.62], [5.92, 2.66, 21.6], [1.43, 2.65, 21.61], [2.25, 0.04, 21.63], [3.68, 3.81, 21.85], [7.36, 9.2, 22.16], [3.69, 9.26, 22.29], [7.36, 3.83, 21.93], [2.28, 7.9, 22.67], [1.5, 5.24, 22.43], [5.87, 5.24, 22.45], [5.13, 7.95, 22.73], [1.88, 1.33, 23.86], [5.47, 1.36, 23.92], [1.79, 6.42, 23.81], [5.62, 6.43, 23.82], [3.67, 2.86, 23.85], [7.34, 0.33, 23.66], [0.03, 7.23, 23.98], [3.7, 6.22, 24.26], [7.31, 3.38, 23.85], [3.68, 10.14, 23.9], [1.45, 5.16, 25.26], [5.97, 5.39, 25.43], [3.71, 4.16, 25.56], [0.09, 3.73, 25.7], [5.85, 2.71, 26.03], [1.4, 2.46, 26.03], [4.87, 2.27, 41.08], [6.19, 6.48, 40.6], [7.34, 0.13, 40.67], [6.07, 4.2, 39.75], [4.97, 8.54, 39.64], [6.35, 1.98, 38.81], [4.93, 6.09, 38.38], [3.92, 0.82, 38.4], [6.34, 10.13, 37.95], [1.25, 8.85, 37.33], [6.12, 7.87, 37.04], [7.35, 1.65, 36.24], [6.12, 5.69, 35.97], [4.91, 9.76, 35.68], [6.1, 3.51, 34.9], [7.28, 7.73, 34.59], [5.94, 1.25, 33.97], [3.64, 0.13, 33.5], [0.99, 0.13, 33.5], [5.94, 9.42, 33.04], [3.62, 8.13, 32.4], [6.11, 7.15, 32.09], [4.87, 0.82, 31.31], [6.18, 4.96, 31.06], [7.36, 9.0, 30.74], [6.16, 2.73, 30.06], [4.97, 6.98, 29.57], [6.28, 0.4, 29.1], [1.23, 9.8, 28.58], [3.84, 9.58, 28.11], [6.39, 8.59, 28.13], [4.88, 2.09, 27.82], [6.24, 6.24, 27.26], [1.18, 7.47, 41.08], [2.5, 1.27, 40.6], [3.66, 5.33, 40.67], [2.39, 9.41, 39.75], [1.29, 3.33, 39.64], [2.67, 7.18, 38.81], [1.25, 0.88, 38.38], [0.24, 6.03, 38.4], [2.65, 4.92, 37.95], [4.93, 3.65, 37.33], [2.44, 2.67, 37.04], [3.66, 6.85, 36.24], [2.44, 0.48, 35.97], [1.22, 4.55, 35.68], [2.42, 8.72, 34.9], [3.6, 2.53, 34.59], [2.26, 6.45, 33.97], [7.32, 5.33, 33.5], [4.67, 5.34, 33.5], [2.26, 4.21, 33.04], [7.3, 2.9, 32.45], [2.42, 1.93, 32.12], [1.25, 6.11, 31.3], [2.44, 10.16, 31.06], [3.72, 3.85, 30.9], [2.49, 8.02, 29.97], [1.23, 1.73, 29.69], [2.67, 5.77, 29.0], [4.92, 4.56, 28.74], [0.29, 4.59, 28.73], [2.71, 3.46, 28.44], [1.31, 7.46, 27.43], [2.39, 1.28, 27.32]], "relaxed_positions_A": [[5.86, 2.85, 6.93], [1.5, 2.85, 6.92], [3.67, 3.96, 7.43], [7.36, 3.8, 7.42], [1.37, 5.4, 7.68], [6.0, 5.41, 7.68], [1.88, 1.3, 9.04], [5.48, 1.3, 9.05], [1.76, 6.42, 9.24], [5.6, 6.42, 9.24], [3.68, 2.78, 9.19], [7.36, 0.31, 9.38], [0.0, 7.27, 9.15], [3.68, 6.17, 8.84], [7.36, 3.28, 9.22], [3.68, 10.11, 9.18], [1.47, 5.22, 10.62], [2.26, 7.92, 10.39], [5.11, 7.92, 10.39], [5.89, 5.22, 10.62], [0.0, 9.18, 10.93], [3.68, 3.78, 11.15], [7.36, 3.82, 11.1], [3.68, 9.24, 10.8], [5.91, 2.67, 11.44], [5.1, 0.05, 11.46], [2.25, 0.04, 11.46], [1.45, 2.67, 11.44], [5.52, 6.51, 12.85], [1.84, 6.51, 12.85], [5.52, 1.3, 12.85], [1.84, 1.3, 12.85], [0.0, 7.81, 12.85], [3.68, 5.21, 12.85], [3.68, 2.01, 12.85], [0.0, 0.59, 12.85], [3.68, 8.4, 12.85], [0.0, 4.61, 12.85], [5.1, 0.0, 14.27], [5.94, 2.6, 14.27], [1.42, 2.6, 14.27], [2.26, 0.0, 14.27], [3.68, 3.9, 14.69], [0.0, 9.11, 14.69], [3.68, 9.11, 14.69], [0.0, 3.9, 14.69], [2.26, 7.81, 15.12], [1.42, 5.21, 15.12], [5.94, 5.21, 15.12], [5.1, 7.81, 15.12], [1.84, 1.3, 16.54], [5.52, 1.3, 16.54], [1.84, 6.51, 16.54], [5.52, 6.51, 16.54], [3.68, 2.6, 16.54], [0.0, 0.0, 16.54], [0.0, 7.21, 16.54], [3.68, 5.8, 16.54], [0.0, 3.2, 16.54], [3.68, 9.82, 16.54], [1.42, 5.21, 17.95], [2.26, 7.81, 17.95], [5.1, 7.81, 17.95], [5.94, 5.21, 17.95], [0.0, 9.11, 18.38], [3.68, 3.9, 18.38], [0.0, 3.9, 18.38], [3.68, 9.11, 18.38], [5.94, 2.6, 18.8], [5.1, 0.0, 18.8], [2.26, 0.0, 18.8], [1.42, 2.6, 18.8], [5.48, 6.63, 20.16], [1.89, 6.64, 20.19], [5.51, 1.26, 20.2], [1.85, 1.25, 20.19], [7.36, 7.85, 20.25], [3.68, 5.26, 20.18], [3.68, 2.03, 20.2], [7.36, 0.63, 20.19], [3.68, 8.46, 20.23], [7.36, 4.66, 20.22], [5.1, 0.03, 21.61], [5.92, 2.66, 21.59], [1.44, 2.65, 21.62], [2.25, 0.02, 21.61], [3.68, 3.82, 21.87], [7.36, 9.17, 22.17], [3.68, 9.23, 22.3], [7.37, 3.83, 21.97], [2.27, 7.89, 22.66], [1.46, 5.25, 22.46], [5.87, 5.25, 22.44], [5.13, 7.93, 22.68], [1.87, 1.31, 23.88], [5.48, 1.34, 23.92], [1.77, 6.42, 23.87], [5.61, 6.43, 23.82], [3.67, 2.83, 23.83], [7.35, 0.32, 23.64], [0.01, 7.23, 23.98], [3.7, 6.17, 24.22], [7.28, 3.35, 23.84], [3.68, 10.11, 23.9], [1.44, 5.09, 25.23], [5.96, 5.34, 25.39], [3.72, 4.13, 25.54], [0.08, 3.68, 25.72], [5.83, 2.68, 26.04], [1.38, 2.41, 26.0], [4.89, 2.28, 41.02], [6.21, 6.48, 40.54], [7.36, 0.13, 40.61], [6.1, 4.21, 39.69], [4.99, 8.55, 39.59], [6.37, 1.98, 38.75], [4.95, 6.1, 38.33], [3.95, 0.83, 38.34], [6.36, 10.14, 37.9], [1.27, 8.86, 37.28], [6.14, 7.88, 36.99], [7.37, 1.66, 36.19], [6.14, 5.7, 35.92], [4.93, 9.77, 35.63], [6.12, 3.52, 34.85], [7.31, 7.74, 34.53], [5.96, 1.26, 33.92], [3.66, 0.14, 33.45], [1.01, 0.14, 33.45], [5.96, 9.43, 32.99], [3.66, 8.14, 32.36], [6.14, 7.16, 32.04], [4.86, 0.8, 31.25], [6.22, 4.97, 31.0], [7.39, 8.97, 30.67], [6.17, 2.73, 30.03], [5.0, 7.02, 29.5], [6.32, 0.38, 29.07], [1.31, 9.8, 28.54], [3.89, 9.49, 27.75], [6.46, 8.58, 28.02], [4.85, 2.03, 27.82], [6.25, 6.23, 27.21], [1.21, 7.48, 41.02], [2.53, 1.28, 40.54], [3.68, 5.34, 40.61], [2.42, 9.41, 39.69], [1.31, 3.34, 39.59], [2.69, 7.19, 38.75], [1.27, 0.89, 38.33], [0.27, 6.04, 38.34], [2.68, 4.93, 37.9], [4.95, 3.66, 37.28], [2.46, 2.68, 36.99], [3.69, 6.86, 36.19], [2.46, 0.49, 35.92], [1.25, 4.56, 35.63], [2.44, 8.73, 34.85], [3.63, 2.54, 34.53], [2.28, 6.46, 33.92], [7.34, 5.34, 33.45], [4.69, 5.35, 33.45], [2.28, 4.22, 32.99], [7.33, 2.92, 32.42], [2.45, 1.95, 32.08], [1.27, 6.13, 31.25], [2.4, 10.16, 31.08], [3.78, 3.84, 30.88], [2.56, 8.06, 29.89], [1.24, 1.73, 29.64], [2.71, 5.8, 28.95], [4.95, 4.56, 28.69], [0.34, 4.61, 28.67], [2.74, 3.47, 28.43], [1.4, 7.49, 27.29], [2.4, 1.28, 27.29]], "largest_force_eV_per_A": 0.032}, "notes_on_the_results": {"warnings": ["Ca₂Ta₂O₇'s bare levels, and so the dipole, are those of its partly filled plane, and may be far from a real surface's. So may the line-up, where the crystals hardly bond.", "Alone, the slab of Cu₆Sn₅ has rearranged, moving an atom of Cu by 2.6 Å. Its bare levels are that slab's, and the work is measured against it.", "The joined cell is the search's own, and wasn't started again from the lower bare film, so it may not be the lowest. A lower one would have a higher work, and could have another line-up and dipole.", "The comparison with measurements had each search's own bare slabs and joined cell, so it doesn't test a work that is found this way."]}, "run_times": ["structure search with the learned potential PET-MAD and D3 (176 atoms): 472 s on 16 vCPUs (Intel Xeon).", "r²SCAN+rVV10 potentials and edges of a bulk crystal in our DFT code (22 atoms): 8 s on 16 vCPUs (AMD EPYC).", "HSE06 band edges of a bulk crystal in our DFT code (22 atoms): 15 s on 60 vCPUs (Intel Xeon).", "r²SCAN+rVV10 relaxation of a slab in our DFT code, 7 runs (66 to 176 atoms): 46 to 810 s each on 16 vCPUs (AMD EPYC, Intel Xeon).", "r²SCAN+rVV10 single point of a slab in our DFT code, 3 runs (176 atoms): 307 to 371 s each on 60 vCPUs (Intel Xeon).", "r²SCAN+rVV10 single point of a slab in our DFT code, 4 runs (66 to 110 atoms): 87 to 124 s each on 16 vCPUs (AMD EPYC, Intel Xeon).", "r²SCAN+rVV10 relaxation of the film that starts from the table's slab in our DFT code (66 atoms): 132 s on 16 vCPUs (Intel Xeon).", "r²SCAN+rVV10 single point of the film that starts from the table's slab in our DFT code (66 atoms): 170 s on 16 vCPUs (Intel Xeon).", "HSE06 band edges of Ca₂Ta₂O₇, at listed points and over the zone, in our DFT code (22 atoms): 35 s on 16 vCPUs (AMD EPYC)."]}